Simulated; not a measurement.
{"property": "ideal tensile strength", "host": "Cu", "host_structure": "fcc", "load": "tension along [1 1 0]", "guest": "Hf on 1 of 16 Cu sites", "cell": "Cu15Hf", "series": ["The ideal strength of fcc Cu in tension along [1 1 0], with a guest on 1 of 16 Cu sites", "The ideal strength of fcc Cu in tension along [1 1 0], by its share of Hf on Cu sites"], "definition": "The crystal is stretched along [1 1 0], which is z, with its atoms and the other five stresses relaxed. The x axis is along [0 0 1]. The guests form an ordered, neutral superlattice, whether or not so much would dissolve. Its planes of guests can set the peak, so a random solution's strength may be quite different. The ideal strength is the first peak of the true stress against the engineering strain, along a path that keeps the cell's periodicity and the symmetry that the load leaves. It is an upper bound for a crystal with no defects, and real ones usually fail far below it.", "method": "r²SCAN, PBEsol and RPBE each relaxed the crystal and followed its own path, in VASP 6.6.1 (a patched build), in a cell of 16 atoms with 729 k-points and Methfessel–Paxton smearing of 0.5 eV. All values are from plane waves to 600 eV and the PAW datasets Cu_GW and Hf_sv_GW. Stresses were corrected for the basis's Pulay stress. An optimiser of ours relaxed whatever the load's symmetry leaves free, until what was left should change the stress by about 1% or 0.02 GPa, though a point, even the peak, can be some 6% high where the crystal is about to give way. The highest point was then nudged, within that symmetry, and relaxed again more tightly. A fall of under 2% or 0.12 GPa isn't counted as a peak. The peak is the highest calculated point, so its strain can be off by half a step, and its stress can be about 2% low. The runs had no spin, and at the highest stress a start from parallel moments found no lower state. With no load, the cell was also relaxed from a shake, which found nothing over 0.015 eV lower. The pure host's path, on its own usual k-mesh, was tested near its highest stress, and further back if it was unstable there. The test took the phonons by finite displacements (Phonopy), at the 32 wavevectors of a supercell of 32 atoms with 288 k-points, and long waves in every direction from the elastic constants under that stress. It misses instabilities at other wavevectors, and any that has healed by that strain. Wavevectors are in the conventional cell's reciprocal vectors. There is no spin–orbit coupling, zero-point motion or temperature.", "known_errors": "Values of this sort haven't been checked against measurements. In a sample of cases, a finer k-mesh with less smearing moved most peaks by under 1%, but several metals' by up to 7%. Where a curve pauses, the mesh can also decide whether that pause counts as the first peak, and so change the value severalfold. Single points in a second code, our DFT code, on the same structures gave most peak stresses within 2%, and all over 1 GPa within 6%. A metal's first slope is less certain than its peak. In tests of a metal with a guest, the finer mesh moved changes from the pure host of under 20% by up to 2 percentage points, so a smaller change means little.", "peak_stress_GPa": {"r2SCAN": 3.79, "PBEsol": 4.04, "RPBE": 3.22}, "agreement": "The methods span 0.82 GPa, or 22% of their mean size.", "strain_at_the_peak_percent": {"r2SCAN": 5.5, "PBEsol": 6.2, "RPBE": 6.2}, "how_the_path_ends": {"r2SCAN, PBEsol and RPBE": "The stress passes through a smooth peak."}, "earlier_instability": "Whether a distortion that the path forbids sets in earlier wasn't tested. In r²SCAN, in the pure host, no tested phonon or long wave is clearly unstable at a strain of 6.2%, where the stress is 98% of its highest.", "pure_host_peak_stress_on_the_same_k_points_GPa": {"r2SCAN": 5.43, "PBEsol": 5.67, "RPBE": 4.43}, "change_from_the_pure_host_percent": {"r2SCAN": -30.2, "PBEsol": -28.7, "RPBE": -27.3}, "agreement_on_the_change": "The methods agree on the sign. They span 2.9 percentage points, or 10% of their mean size.", "unstrained_crystal": {"space_group": "Im-3m (229)", "conventional_cell_to_which_the_indices_refer_as_a_mean_over_the_supercell": {"r2SCAN": {"a_ang": 3.641}, "PBEsol": {"a_ang": 3.629}, "RPBE": {"a_ang": 3.738}}, "volume_that_the_guest_adds_good_to_about_1_r2SCAN_ang3": 10.5, "structure_r2SCAN": {"cell_ang": [[3.641, 0.0, 5.148], [3.641, -5.148, 0.0], [3.641, 5.148, 0.0]], "atoms_ang": ["Cu 1.861 1.316 1.316", "Cu 3.641 2.574 2.574", "Cu 5.420 3.833 3.833", "Cu 1.861 -1.316 1.316", "Cu 3.641 0.000 2.517", "Cu 5.501 1.316 3.833", "Cu 3.641 2.517 0.000", "Cu 3.641 -2.574 2.574", "Cu 5.501 -1.316 3.833", "Cu 3.641 0.000 0.000", "Cu 5.420 1.316 1.316", "Cu 5.420 -3.833 3.833", "Cu 3.641 -2.517 0.000", "Cu 5.420 -1.316 1.316", "Cu 7.281 0.000 2.632", "Hf 0.000 0.000 0.000"]}}, "path_r2SCAN": {"columns": ["strain_percent", "stress_GPa", "energy_meV_per_atom", "volume_change_percent", "strain_along_x_percent", "strain_along_y_percent", "the_Cu–Cu_bond_that_stretches_most_ang"], "rows": ["0.0 | -0.01 | 0.0 | 0.0 | 0.0 | 0.0 | 2.517", "1.0 | 1.13 | 0.4 | 0.3 | -0.9 | 0.2 | 2.549", "2.5 | 2.46 | 2.5 | 0.6 | -2.4 | 0.5 | 2.599", "3.8 | 3.24 | 5.2 | 0.8 | -3.6 | 0.9 | 2.641", "4.4 | 3.51 | 6.7 | 0.9 | -4.3 | 1.0 | 2.662", "5.0 | 3.7 | 8.3 | 1.0 | -4.9 | 1.2 | 2.684", "5.5 | 3.79 | 9.6 | 1.1 | -5.6 | 1.4 | 2.701", "6.0 | 3.75 | 11.0 | 1.1 | -6.2 | 1.7 | 2.719", "6.8 | 3.69 | 13.0 | 1.1 | -7.2 | 2.0 | 2.746", "7.5 | 3.56 | 15.0 | 1.1 | -8.2 | 2.5 | 2.772"]}, "path_PBEsol_strain_percent_and_stress_GPa": "0.0 0.02; 1.0 1.22; 2.5 2.58; 3.8 3.42; 4.4 3.7; 5.0 3.92; 6.2 4.04; 7.5 3.91; 10.0 2.2", "path_RPBE_strain_percent_and_stress_GPa": "0.0 -0.01; 1.0 0.91; 2.5 2.06; 5.0 3.08; 6.2 3.22; 7.5 3.18; 10.0 2.1", "at_the_highest_stress_r2SCAN": {"space_group": "Fmmm (69)", "stresses_xx_yy_zz_yz_xz_xy_GPa_tension_positive": [0.03, 0.03, 3.79, 0.0, 0.0, 0.0], "bonds_in_the_cell_with_their_lengths_unstrained_and_here_ang": ["2 Cu–Cu: 2.52 to 2.70", "4 Cu–Cu: 2.63 to 2.81", "4 Cu–Cu: 2.57 to 2.72", "4 Cu–Cu: 2.52 to 2.62", "2 Cu–Hf: 2.63 to 2.73", "2 Cu–Cu: 2.52 to 2.57", "4 Cu–Cu: 2.63 to 2.68", "7 more sets", "8 Cu–Cu: 2.57 to 2.54", "8 Cu–Cu: 2.52 to 2.48", "8 Cu–Cu: 2.63 to 2.58"], "structure": {"cell_ang": [[3.438, 0.0, 5.432], [3.438, -5.223, 0.0], [3.438, 5.223, 0.0]], "atoms_ang": ["Cu 1.765 1.340 1.404", "Cu 3.438 2.612 2.716", "Cu 5.112 3.883 4.027", "Cu 1.765 -1.340 1.404", "Cu 3.438 0.000 2.701", "Cu 5.203 1.340 4.027", "Cu 3.438 2.568 0.000", "Cu 3.438 -2.612 2.716", "Cu 5.203 -1.340 4.027", "Cu 3.438 0.000 0.000", "Cu 5.112 1.340 1.404", "Cu 5.112 -3.883 4.027", "Cu 3.438 -2.568 0.000", "Cu 5.112 -1.340 1.404", "Cu 6.876 0.000 2.731", "Hf 0.000 0.000 0.000"]}}, "run_times": ["r²SCAN relaxation of the crystal, in VASP, 2 runs (1 atoms): 19 to 227 s each on 16 vCPUs (AMD EPYC).", "r²SCAN relaxations of the crystal with its guest, in VASP (16 atoms): 2,694 s on 32 vCPUs (AMD EPYC).", "r²SCAN relaxations along the path, in VASP, 6 runs (16 atoms): 1,344 to 4,730 s each on 32 vCPUs (AMD EPYC, Intel Xeon).", "r²SCAN relaxations along the path, in VASP, 3 runs (1 atoms): 494 to 1,448 s each on 16 vCPUs (AMD EPYC).", "r²SCAN phonons and stiffness of the unstrained crystal, in VASP (32 atoms): 7,975 s on 32 vCPUs (AMD EPYC).", "r²SCAN phonons and stiffness of the strained crystal, in VASP (32 atoms): 3,327 s on 32 vCPUs (AMD EPYC).", "r²SCAN single point at the peak, and a trial of moments, in VASP (16 atoms): 961 s on 32 vCPUs (AMD EPYC).", "PBEsol relaxation of the crystal, in VASP (16 atoms): 421 s on 32 vCPUs (AMD EPYC).", "PBEsol relaxations along the path, in VASP, 3 runs (16 atoms): 1,565 to 2,136 s each on 32 vCPUs (AMD EPYC).", "PBEsol relaxation of the crystal, in VASP (1 atoms): 31 s on 16 vCPUs (AMD EPYC).", "PBEsol relaxations along the path, in VASP (1 atoms): 369 s on 16 vCPUs (AMD EPYC).", "RPBE relaxation of the crystal, in VASP (16 atoms): 1,242 s on 32 vCPUs (AMD EPYC).", "RPBE relaxations along the path, in VASP, 5 runs (16 atoms): 1,365 to 3,393 s each on 32 vCPUs (AMD EPYC, Intel Xeon).", "RPBE relaxation of the crystal, in VASP (1 atoms): 19 s on 16 vCPUs (AMD EPYC).", "RPBE relaxations along the path, in VASP (1 atoms): 271 s on 16 vCPUs (AMD EPYC)."]}